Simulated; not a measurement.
{"title": "Ordered monolayers of R–PO(OH)₂ (R = 11-aminoundecyl) on bare AlN(10-10)", "method": "Plane-wave PAW DFT in VASP 6.6.1, at 0 K with no vibrations. rev-vdW-DF2 relaxed the structures, and r²SCAN+rVV10, optB88-vdW and BEEF-vdW are single points on those. The three vdW-DFs use VASP's recommended PAW datasets at 500 eV, and r²SCAN+rVV10 harder ones at 600 eV. The single points have real-space projectors, a dipole correction and on a metal a finer mesh of k-points than the relaxations. Smearing is Gaussian, of 0.15 eV on a metal and otherwise 0.03, and energies are extrapolated to none. At each density, rigid molecules with extended chains were packed from random starts, the learned potential PET-MAD-S with D3 relaxed and varied the best of those, and DFT relaxed the lowest few. The free molecule is the lowest of up to four conformers, with its chain extended. A second search on the potential began from the lowest arrangements of the heads and their protons that it had found with ethyl tails.", "known_errors": "This kind of calculation missed our marks against measured monolayers, each of which was compared at its measured density, or else at the one with the lowest energy per molecule. For 33 layers the change of work function was off by 0.5 to 0.6 eV (69 to 87%, by the functional), mostly too negative, which is about as poor as guessing one value. Only 8 of those were measured from a clean face, and there rev-vdW-DF2 was off by 0.4 eV (56%). The tilts of 22 were off by 23° (109%), mostly too large. The thicknesses of 13 were off by 18%, and the densities of 18 by 19%, both mostly too small. The energies are unchecked. A second, harder search of 55 random layers found a packing over 0.1 eV lower for 3 of them, by up to 0.3 eV (16%). It moved their changes of work function, which depend strongly on the packing, by about 0.14 eV (12%) on average, and by up to 1.6 eV. Finer k-points moved 16 layers' energies by at most 0.02 eV (0.3% on average). The layer is a perfect crystal with at most three molecules in its cell, on a flat face. So small a cell can space the heads unevenly, which overstates a layer's crowding. A real layer has disordered chains, domains and pinholes, and may rebuild the face, as thiolates do on Cu, Ag and Au by binding adatoms. The search started from the stated form of the head, with acidic protons free to move, so another form may be lower. No barrier to forming the layer, or to its falling apart, was calculated. The energies leave out the entropy that a gas loses on binding, and any solvent, so they don't by themselves say which density forms. ", "face": {"name": "bare AlN(10-10)", "made": "The slab was cut from the bulk crystal, with 4 bilayers and a bare, relaxed back. The lowest 2 are held. It keeps the lattice constants of r²SCAN+rVV10, and was relaxed again in each layer's own cell."}, "molecule": {"formula": "C₁₁H₂₆NO₃P", "smiles": "OP(=O)(O)CCCCCCCCCCCN", "R": "11-aminoundecyl"}, "equation": "R–PO(OH)₂ → RPO₃H* + H*", "notation": "* marks what is on the face, and a negative energy is downhill from the clean face and the gas. The H* is on one of the face's anions. A tilt is from the face's normal, and the thickness runs from the clean face's highest atom to each molecule's highest, both other than H, and is averaged over the cell's molecules. The change of work function is that of the vacuum level over the face, against that under the slab. It leaves out band bending.", "layers": [{"molecules_per_nm²": 4.32, "area_per_molecule_Å²": 23.2, "molecules_in_the_cell": 2, "k_points": "2×4", "energy_of_the_equation_per_molecule_eV": {"rev-vdW-DF2": -6.51, "r²SCAN+rVV10": -6.93, "optB88-vdW": -7.13, "BEEF-vdW": -6.03}, "energy_per_area_in_rev-vdW-DF2_eV_per_nm²": -28.1, "change_of_work_function_eV": {"rev-vdW-DF2": -1.66, "r²SCAN+rVV10": -1.61, "optB88-vdW": -1.65, "BEEF-vdW": -1.49}, "tilt_of_each_tail_degrees": [41, 39], "thickness_Å": 14.7, "gauche_bonds_within_the_cell's_tails": 0, "each_molecule's_bonds_to_the_face_Å": ["O–Al 1.79, O–Al 1.86, O–Al 1.86", "O–Al 1.80, O–Al 1.83, O–Al 1.85"], "packings_relaxed_with_the_potential": 480, "DFT's_other_packings_above_it_eV_per_molecule": [0.05, 0.34], "doubts": ["Some of these results are doubtful; see the notes after them."], "notes_on_the_results": {"doubts": ["Protons moved as it relaxed. In each cell the molecules have given 4 to the face, where by the equation they give 2. The values are of the relaxed structure.", "The molecules have pulled 1 Al a cell out of the face, so they may go on to etch it."]}}, {"molecules_per_nm²": 3.24, "area_per_molecule_Å²": 30.9, "molecules_in_the_cell": 1, "k_points": "3×4", "energy_of_the_equation_per_molecule_eV": {"rev-vdW-DF2": -7.37, "r²SCAN+rVV10": -7.78, "optB88-vdW": -7.94, "BEEF-vdW": -6.93}, "energy_per_area_in_rev-vdW-DF2_eV_per_nm²": -23.9, "change_of_work_function_eV": {"rev-vdW-DF2": 0.01, "r²SCAN+rVV10": 0.12, "optB88-vdW": 0.04, "BEEF-vdW": 0.22}, "tilt_of_each_tail_degrees": [55], "thickness_Å": 12.0, "gauche_bonds_within_the_cell's_tails": 0, "each_molecule's_bonds_to_the_face_Å": ["O–Al 1.76, O–Al 1.76"], "packings_relaxed_with_the_potential": 239, "DFT's_other_packings_above_it_eV_per_molecule": [0.01, 0.02], "notes_on_the_results": {"doubts": ["Protons moved as it relaxed. In each cell the molecules have given 2 to the face, where by the equation they give 1. The values are of the relaxed structure."]}}, {"molecules_per_nm²": 2.59, "area_per_molecule_Å²": 38.6, "molecules_in_the_cell": 2, "k_points": "2×3", "energy_of_the_equation_per_molecule_eV": {"rev-vdW-DF2": -7.29, "r²SCAN+rVV10": -7.7, "optB88-vdW": -7.86, "BEEF-vdW": -6.89}, "energy_per_area_in_rev-vdW-DF2_eV_per_nm²": -18.9, "change_of_work_function_eV": {"rev-vdW-DF2": 0.83, "r²SCAN+rVV10": 0.94, "optB88-vdW": 0.85, "BEEF-vdW": 1.0}, "tilt_of_each_tail_degrees": [63, 63], "thickness_Å": 9.6, "gauche_bonds_within_the_cell's_tails": 0, "each_molecule's_bonds_to_the_face_Å": ["O–Al 1.75, O–Al 1.77", "O–Al 1.75, O–Al 1.76"], "packings_relaxed_with_the_potential": 480, "DFT's_other_packings_above_it_eV_per_molecule": [0.08, 0.11], "notes_on_the_results": {"doubts": ["Protons moved as it relaxed. In each cell the molecules have given 4 to the face, where by the equation they give 2. The values are of the relaxed structure."]}}], "between_the_densities": {"molecules_per_nm²_with_the_lowest_energy_per_molecule": {"rev-vdW-DF2": 3.24, "r²SCAN+rVV10": 3.24, "optB88-vdW": 3.24, "BEEF-vdW": 3.24}, "one_density_is_within_0.05_eV_of_the_lowest_in_every_method": true, "energy_of_each_added_molecule_eV": {"from 2.59 to 3.24 per nm²": {"rev-vdW-DF2": -7.7, "r²SCAN+rVV10": -8.1, "optB88-vdW": -8.2, "BEEF-vdW": -7.1}, "from 3.24 to 4.32 per nm²": {"rev-vdW-DF2": -3.9, "r²SCAN+rVV10": -4.4, "optB88-vdW": -4.7, "BEEF-vdW": -3.3}}, "note": "An added molecule's energy is a small difference between two layers, which magnifies their errors several times."}, "structure_of_one_layer": {"molecules_per_nm²": 4.32, "cell_Å": [[8.213, 4.386, 0.0], [-2.343, 4.386, 0.0], [0.0, 0.0, 48.0]], "atoms_Å": ["Al 4.04 2.31 1.20 held", "N 3.22 3.86 1.00 held", "Al 4.31 5.10 1.76 held", "N 3.42 6.78 1.84 held", "Al 5.47 2.94 3.68 held", "N 4.58 4.61 3.64 held", "Al 5.67 5.85 4.51 held", "N 4.78 7.53 4.53 held", "Al 6.82 3.67 6.35", "N 5.94 5.35 6.32", "Al -1.19 2.20 7.22", "N -2.07 3.88 7.25", "Al -2.37 4.42 9.02", "N -0.90 1.70 9.04", "Al 0.14 2.92 9.95", "N -0.70 4.60 9.90", "Al 6.78 3.77 1.20 held", "N 5.96 5.32 1.00 held", "Al -1.16 2.18 1.76 held", "N -2.06 3.85 1.84 held", "Al -0.01 0.02 3.68 held", "N -0.90 1.68 3.64 held", "Al 0.20 2.93 4.51 held", "N -0.70 4.60 4.53 held", "Al 1.37 0.74 6.35", "N 0.47 2.42 6.33", "Al 1.57 3.66 7.21", "N 0.68 5.33 7.27", "Al 0.45 5.85 9.08", "N 1.79 3.07 9.02", "Al 2.02 6.23 11.92", "N 2.07 6.10 10.02", "Al 1.31 0.85 1.20 held", "N 0.48 2.39 1.00 held", "Al 1.58 3.64 1.76 held", "N 0.68 5.31 1.84 held", "Al 2.73 1.48 3.68 held", "N 1.84 3.15 3.64 held", "Al 2.93 4.39 4.51 held", "N 2.04 6.07 4.53 held", "Al 4.11 2.21 6.35", "N 3.21 3.88 6.33", "Al 4.30 5.12 7.27", "N 3.40 6.81 7.26", "Al 3.08 7.40 9.05", "N 4.60 4.64 9.01", "Al 5.63 5.84 9.89", "N 4.79 7.53 9.91", "O 0.28 2.56 11.70", "P 1.40 3.18 12.58", "O 2.73 2.72 11.98", "O 1.21 4.71 12.64", "C 1.27 2.54 14.25", "C 2.44 3.02 15.12", "C 2.59 2.23 16.42", "C 3.91 2.52 17.15", "C 4.11 1.66 18.39", "C 5.47 1.83 19.05", "C 5.66 0.94 20.28", "C 7.05 1.05 20.91", "C 7.22 0.17 22.14", "C 8.62 0.25 22.75", "C 8.79 -0.62 23.99", "N 10.17 -0.52 24.50", "H 2.77 5.34 9.84", "H 0.29 2.83 14.68", "H 1.29 1.44 14.16", "H 2.32 4.10 15.35", "H 3.38 2.93 14.55", "H 2.56 1.15 16.18", "H 1.74 2.43 17.09", "H 4.75 2.35 16.45", "H 3.96 3.60 17.42", "H 3.97 0.59 18.12", "H 3.31 1.89 19.13", "H 5.62 2.89 19.34", "H 6.26 1.61 18.31", "H 4.90 1.19 21.04", "H 5.48 -0.12 20.00", "H 7.25 2.11 21.18", "H 7.82 0.78 20.15", "H 6.47 0.46 22.90", "H 7.00 -0.88 21.88", "H 8.87 1.30 23.01", "H 9.37 -0.06 21.99", "H 8.48 -1.66 23.75", "H 8.11 -0.26 24.78", "H 10.83 -0.89 23.80", "H 10.29 -1.11 25.33", "O 7.45 -1.05 12.66", "P 7.36 0.49 12.63", "O 8.39 1.03 11.60", "O 5.99 1.03 12.31", "C 7.90 1.03 14.27", "C 8.98 0.14 14.88", "C 9.37 0.51 16.30", "C 10.40 -0.45 16.90", "C 10.81 -0.11 18.33", "C 11.85 -1.07 18.90", "C 12.29 -0.73 20.33", "C 13.33 -1.69 20.89", "C 13.79 -1.35 22.30", "C 14.85 -2.31 22.84", "C 15.34 -1.95 24.24", "N 16.41 -2.88 24.66", "H 4.63 7.83 10.88", "H 8.23 2.08 14.19", "H 7.00 1.03 14.92", "H 9.88 0.15 14.22", "H 8.62 -0.91 14.86", "H 8.47 0.52 16.94", "H 9.77 1.55 16.33", "H 10.00 -1.48 16.86", "H 11.30 -0.46 16.26", "H 9.91 -0.12 18.98", "H 11.20 0.92 18.37", "H 12.74 -1.08 18.24", "H 11.45 -2.10 18.88", "H 12.69 0.30 20.35", "H 11.40 -0.73 20.99", "H 14.21 -1.70 20.21", "H 12.93 -2.72 20.87", "H 14.18 -0.31 22.33", "H 12.92 -1.36 22.98", "H 15.72 -2.32 22.15", "H 14.44 -3.33 22.85", "H 14.47 -1.94 24.92", "H 15.76 -0.93 24.23", "H 16.02 -3.82 24.77", "H 16.78 -2.61 25.57", "H -0.85 4.90 10.88", "H 2.46 3.72 9.46"]}, "run_times": ["rev-vdW-DF2 relaxation of a molecule in VASP, with the learned potential PET-MAD-S choosing the steps, 4 runs (42 atoms): 250 to 518 s each on 32 vCPUs (AMD EPYC, Intel Xeon).", "single points of a molecule in VASP, in rev-vdW-DF2, optB88-vdW, BEEF-vdW (42 atoms): 497 s on 32 vCPUs (AMD EPYC).", "single points of a molecule in VASP, in r²SCAN+rVV10 (42 atoms): 528 s on 32 vCPUs (Intel Xeon).", "search over packings with the learned potential PET-MAD-S and D3, 21 runs (74 to 164 atoms): 721 to 3,109 s each on 32 vCPUs (AMD EPYC, Intel Xeon).", "rev-vdW-DF2 relaxation in VASP, with the learned potential PET-MAD-S choosing the steps, 12 runs (74 to 164 atoms): 205 to 1,885 s each on 32 vCPUs (AMD EPYC, Intel Xeon).", "rev-vdW-DF2 relaxation in VASP, with the learned potential PET-MAD-S choosing the steps, 5 runs (32 to 48 atoms): 266 to 1,685 s each on 16 vCPUs (AMD EPYC, Intel Xeon).", "single points in VASP, in rev-vdW-DF2, optB88-vdW, BEEF-vdW, 4 runs (74 to 164 atoms): 449 to 1,391 s each on 32 vCPUs (AMD EPYC).", "single points in VASP, in r²SCAN+rVV10, 6 runs (32 to 164 atoms): 490 to 2,704 s each on 32 vCPUs (AMD EPYC, Intel Xeon).", "single points in VASP, in rev-vdW-DF2, with spin, 3 runs (74 to 164 atoms): 373 to 1,186 s each on 32 vCPUs (AMD EPYC, Intel Xeon).", "single points in VASP, in rev-vdW-DF2, optB88-vdW, BEEF-vdW, 2 runs (32 to 48 atoms): 506 to 915 s each on 16 vCPUs (AMD EPYC).", "search over packings with the learned potential PET-MAD-S and D3, 10 runs (45 to 74 atoms): 270 to 406 s each on 16 vCPUs (AMD EPYC, Intel Xeon)."]}